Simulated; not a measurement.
{"formula": "Ca3CrN4", "space_group": "Pmn2_1", "property": "orbital make-up of the electronic states", "method": {"name": "r²SCAN, with Löwdin's projections of the states", "program": "our DFT code", "known_error": "In our tests on 61 crystals, our DFT code and VASP agreed within 0.05 eV on a centre and 1 point on a share nine times in ten, but another choice of orbitals often changes a share by 10 to 60% of itself, and typically moves a centre by 0.1 eV, or by 0.3 for an early metal's d and 0.7 for a metal's p."}, "notes": ["Our DFT code projects the states on free atoms' orbitals, made orthogonal by Löwdin's method, and our own script averages over energy, so counts and shares are approximate.", "A shell's centre is the mean energy of the middle 80% of its filled states, over all its element's atoms, and its marks are the means around their 10% and 90% points. Its count includes its share of the bonds, so a formally empty shell has one too.", "What a shell has below the lowest energy that is counted, as in the 2s bands of N, O and F, is left out, so its count can be short.", "Energies are from the valence-band top, and states are counted down to −12 eV. A shell may have gaps between its marks, so its centre is a mean and needn't be a level. Weight in a distant band can pull a mark far out, and the centre too.", "The shares of the highest filled and the lowest empty state are means over any states that are degenerate with them. Those within 0.3 eV can differ, since a flatter band nearby can outweigh that state.", "The rest of the states lies in shells that aren't named, such as most elements' outer s, or in no orbital, as between the atoms. Most metals' empty p shells aren't projected on, so their neighbours' counts and shares take in part of that weight.", "The empty d shell of Ca is projected on for the shares, and not for the counts.", "The d shell of Ca is wide enough to take in part of the neighbours' states, so its weight in the filled states can be too high.", "The remaining notes are on the crystal's structure and ground state.", "The gap in r²SCAN is typically 20 to 30% too narrow, by our tests."], "values": {"filled_shells": {"Cr 3d": {"electrons_per_atom": 4.2, "centre_eV": -3.2, "lower_mark_eV": -3.6, "upper_mark_eV": -2.6}, "N 2p": {"electrons_per_atom": 4.4, "centre_eV": -1.9, "lower_mark_eV": -3.4, "upper_mark_eV": -0.3}}, "shares_within_0.3_eV_of_the_valence_band_top_percent": {"N 2p": 87, "Ca 3d": 10, "Cr 3d": 1, "the rest": 3}, "shares_within_0.3_eV_of_the_conduction_band_bottom_percent": {"Cr 3d": 50, "N 2p": 22, "Ca 3d": 17, "the rest": 11}, "shares_of_the_highest_filled_state_percent": {"N 2p": 88, "Ca 3d": 10, "Cr 3d": 1, "the rest": 1}, "shares_of_the_lowest_empty_state_percent": {"Cr 3d": 50, "Ca 3d": 18, "N 2p": 16, "the rest": 17}}, "structure": {"cell": {"a": 7.447, "b": 6.472, "c": 5.135}, "sites": [["Ca", "2a", 0, 0.141, 0], ["Ca", "4b", 0.2423, 0.3265, 0.4999], ["Cr", "2a", 0, 0.8202, 0.4475], ["N", "2a", 0, 0.0871, 0.5213], ["N", "2a", 0, 0.8135, 0.1182], ["N", "4b", 0.2023, 0.6924, 0.5313]], "relaxed_in": "r²SCAN", "starting_structure": "a guess, made by putting other elements into a known structure and scaling its cell"}, "ground_state": {"method": "r²SCAN", "program": "our DFT code", "energy_above_hull_meV_per_atom": 110, "magnetic_order": "none"}, "notes_on_the_results": {"notes": ["The remaining notes are on the crystal's structure and ground state.", "The crystal lies 110 meV per atom above another structure of this formula, one built by analogy with a form of Sr₃CrN₄, in space group Pbca."]}, "run_times": {"this_property": ["Our DFT code, r²SCAN single point with density of states, 2 runs (16 atoms, 80 k-points, 792-point k-mesh for the density of states): 31 to 36 s each on 16 vCPUs (AMD EPYC).", "Of these, the runs added for the analysis of the shells (methods run: r²SCAN) used 8.3 vCPU-minutes.", "Of these, the runs added for the analysis of the band edges (methods run: r²SCAN) used 9.6 vCPU-minutes.", "A calculation may also rest on runs that weren't added for it."]}}